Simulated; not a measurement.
{"reaction": "ZnCl2 + BH3 → ZnHCl + BH2Cl", "what": "Exchange of ligands in the gas: Cl on Zn changes places with H on the B of BH3.", "about": "One reaction of two uncharged molecules in the gas. The first is a precursor for atomic layer or chemical vapour deposition, a fragment of one or the product of its earlier exchanges, and the other a co-reactant, etchant, by-product or radical that it may meet. Such reactions run where doses overlap, and are only analogues of those on a surface. The reaction was listed by rule, so the same pair may react faster in another way, and its molecules may never have been made. Each is taken as a monomer, though some, such as BH3 and many of Al's, dimerise. Formulas show which atoms are joined, and no multiple bonds.", "method": {"program": "PySCF 2.15.1, in Gaussian basis sets with density fitting. Elements beyond Kr have scalar-relativistic core potentials, and lighter ones no relativity.", "search": "The learned potential OrbMol-v2 searched each molecule's shapes, conformers and spins. It sought the path from random guesses with the bonds half made, and by drawing the free molecules together, and followed each saddle down on both sides. Isomers of one complex are taken to interconvert freely.", "structures": "The lowest few forms of each molecule and the lowest path's saddles were relaxed in ωB97X-D3(BJ), in def2-TZVP with def2-SVP on C and H. So were that path's intermediates, and the reactants' complex and the deepest one where the potential binds them by over 34 kJ/mol, in one whole spin. That functional also gave the harmonic vibrations (by finite differences), the dipoles, the Mayer bond orders and the Hirshfeld charges, whose free atoms are spherical, spin-restricted Hartree–Fock ones.", "energies": "Single points on those structures in def2-TZVPD, with no counterpoise correction. ωB97M-V is the main method, and each molecule has the spin that is lowest in it. Open shells are unrestricted, and so is a singlet saddle, pair's complex or molecule with a partly filled d shell, where ωB97X-D3(BJ) finds that lower. Those states were tested for stability only in that functional, from which the others start. The d⁰ molecules of Cr, Ru and Os were tested too, unless a doubt says otherwise, but are taken as open shells only where all four functionals prefer that by 8 kJ/mol or more, since exact exchange favours it. Other singlet molecules are restricted and untested. r²SCAN has no exact exchange, and usually puts barriers too low. Spin–orbit coupling is left out, but for the levels of free O, OH and halogen atoms, which are from separate first-order PBE0 runs in our DFT code.", "CCSD(T)": "On restricted Hartree–Fock orbitals with a frozen core, in def2-TZVPP, plus MP2's change on going to def2-QZVPP. It isn't extrapolated to a complete basis. Transition metals' outer s and p shells, and the d shells of Ga to Br and In to I, are correlated in these valence bases with no counterpoise correction, which overbinds their saddles and complexes (by up to 26 kJ/mol, or 39%, in a few tests in MP2).", "thermal_terms": "Ideal gases at 1 bar, of rigid rotors with unscaled harmonic vibrations, each in one conformer. The entropy of modes under about 100 cm⁻¹ is damped by Grimme's formula. All the methods share these terms.", "rates": "Transition-state theory from the free reactants over each saddle, with Eckart's tunnelling. That is in series with their meeting, as hard spheres 5 Å across, and with the products' parting, by detailed balance with such a meeting (or for a single product, with its falling apart at kT/h). They're forward rates, in the limit of high pressure, with any complex in a steady state. An error of 10 kJ/mol changes one eightfold at 300 °C. The shared entropies' error can be tenfold too, and isn't in the spread."}, "known_errors": ["Against measurements on small molecules, ωB97M-V missed three of our five marks. Its reaction enthalpies are off by 7 kJ/mol on average (8%) in 27 cases with no transition metal, which passed, and by 20 (24%) in 14 with one, which missed. Its 16 rates of abstraction are off threefold on average, which passed. Its 12 other rates are off twentyfold, and their changes between like cases by 106%, which missed. The worst are its only two of transition metals: Ti(NMe2)4 with NH3 is ten million times too slow, for no known reason, and Fe(CO)4 with H2, which changes spin, 20,000 times too fast. Its 20 activation energies are off by 7 kJ/mol (42%), which missed. In that order CCSD(T), which lacks that Ti case, is off by 6%, 16%, elevenfold, eightfold and 21%. Four more cases have no calculated rate. Nearly all the rates are of silanes and germanes, and none is of Mo, W, Ru, Rh or Ir, nor of an exchange between centres, a silylation, an addition to an oxo or a transfer of O.", "In 47 random cases with a rate, most of them small, a separate search from other random starts gave one over ten times higher in 1 (2%), by 300,000 times, and over ten times lower in 2.", "DFT refines only the potential's lowest saddle for a stage, unless that fails. "], "molecules": {"ZnCl2": {"spin": "singlet", "reacting_bonds": ["Zn–Cl 2.08 Å, order 1.10"], "charges_e": ["Zn +0.56"], "dipole_D": 0.03, "symmetry_number": 2}, "BH3": {"spin": "singlet", "reacting_bonds": ["B–H 1.20 Å, order 0.98"], "charges_e": ["B +0.18"], "dipole_D": 0.0, "symmetry_number": 6}, "ZnHCl": {"spin": "singlet", "reacting_bonds": ["Zn–H 1.52 Å, order 0.96"], "charges_e": ["Zn +0.45"], "dipole_D": 1.77, "symmetry_number": 1}, "BH2Cl": {"spin": "singlet", "reacting_bonds": ["B–Cl 1.74 Å, order 1.32"], "charges_e": ["B +0.17"], "dipole_D": 0.64, "symmetry_number": 2}}, "reaction_enthalpy_at_298_K_kJ_mol": {"ωB97M-V": 9.5, "PW6B95-D3(BJ)": 9.5, "PBE0-D3(BJ)": 8.0, "r²SCAN-D4": 6.0, "CCSD(T)": 18.7, "range": "12.7 kJ/mol, 123% of their mean size", "signs": "agree"}, "of_which_zero_point_kJ_mol": 0.1, "reaction_entropy_at_298_K_J_mol_K": 16.6, "ωB97M-V_reaction_free_energy_at_1_bar_kJ_mol": {"100 °C": 3.0, "200 °C": 1.1, "300 °C": -1.0, "400 °C": -3.1}, "paths": [{"whole_spin": "singlet", "tries": 64, "path": "The lowest found. A lower one may exist.", "stages": [{"no_barrier": "On the potential the free reactants can fall together into an intermediate with both the old and the new bonds with no barrier. ωB97X-D3(BJ) single points at 25 places on that approach, from +0 to -72 kJ/mol over those molecules in their lowest spins, show none over 4 kJ/mol, though one between two of them wouldn't show, and that functional and basis tend to bind more than ωB97M-V does."}, {"no_barrier": "On the potential the free products can fall together into an intermediate with both the old and the new bonds with no barrier. ωB97X-D3(BJ) single points at 23 places on that approach, from +0 to -93 kJ/mol over those molecules in their lowest spins, show none over 4 kJ/mol, though one between two of them wouldn't show, and that functional and basis tend to bind more than ωB97M-V does."}], "lowest_complexes_found": [{"what": "an intermediate with both the old and the new bonds", "enthalpy_over_the_free_reactants_at_298_K_kJ_mol": {"ωB97M-V": -57.5, "PW6B95-D3(BJ)": -66.0, "PBE0-D3(BJ)": -72.3, "r²SCAN-D4": -71.9, "range": "14.8 kJ/mol, 22% of their mean size", "signs": "agree"}, "entropy_at_298_K_J_mol_K": -116.7, "parting": ["Zn–Cl 2.24 Å, order 0.69", "B–H 1.29 Å, order 0.60"], "forming": ["Zn–H 1.74 Å, order 0.38", "B–Cl 2.01 Å, order 0.62"], "other_bonds_between_the_two": ["Zn–B 2.37 Å, order 0.18"], "charge_on_the_first_reactants_atoms_e": 0.2}]}], "rates": {"no_saddle": "The methods enter only by the reaction's free energy, so their agreement says nothing of the rate's error.", "°C": [100, 200, 300, 400], "log10_rate_constant_cm3_per_molecule_and_s": {"ωB97M-V": [-9.9, -9.6, -9.5, -9.4], "PW6B95-D3(BJ)": [-9.9, -9.6, -9.5, -9.4], "PBE0-D3(BJ)": [-9.8, -9.5, -9.4, -9.3], "r²SCAN-D4": [-9.6, -9.4, -9.3, -9.3], "CCSD(T)": [-11.1, -10.5, -10.1, -9.8], "range": [1.5, 1.1, 0.8, 0.5]}, "ωB97M-V_log10_chance_per_collision": [-0.7, -0.5, -0.4, -0.3], "ωB97M-V_limited_at_300_°C_by": "the products' parting, so this is only a ceiling, and the need to line up can make the real rate far lower"}, "run_times": ["search over shapes, conformers and spins, with the learned potential OrbMol-v2, 4 runs (3 to 4 atoms): 11 to 13 s each on 4 vCPUs (AMD EPYC, Intel Xeon).", "ωB97X-D3(BJ) relaxations and vibrations, and single points in four functionals, in PySCF, 4 runs (3 to 4 atoms): 14 to 63 s each on 4 vCPUs (AMD EPYC, Intel Xeon).", "search for a reaction's path, with the learned potential OrbMol-v2 (7 atoms): 81 s on 16 vCPUs (Intel Xeon).", "ωB97X-D3(BJ) single points along a path, in PySCF, 2 runs (7 atoms): 69 to 74 s each on 8 vCPUs (AMD EPYC).", "ωB97X-D3(BJ) relaxation of a complex, its vibrations, and single points in four functionals, in PySCF (7 atoms): 106 s on 8 vCPUs (AMD EPYC).", "CCSD(T) in a triple-zeta basis, and MP2 in that and a quadruple-zeta one, in PySCF, 4 runs (3 to 4 atoms): 5 to 117 s each on 4 vCPUs (AMD EPYC, Intel Xeon)."]}